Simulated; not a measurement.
{"formula": "Cm2O2Se", "space_group": "P-3m1", "property": "altermagnetism and spin splitting", "method": {"name": "r²SCAN", "program": "dft", "known_error": "Its classing of a given order agreed with a second analysis for all 137 antiferromagnets in our tests, so it is as sure as the calculated order and structure."}, "notes": ["The values leave out spin–orbit coupling.", "The remaining notes are on the crystal's structure and ground state.", "Nearly all the compounds of Cm from which the hull is built are copies of like elements' compounds, so a missing competing phase is likelier than usual.", "The gap in r²SCAN is typically 20 to 30% too narrow, by our tests.", "With spin–orbit coupling a gap in r²SCAN is usually too narrow, so it needn't be nearer the real one than the gap without.", "r²SCAN can choose the wrong magnetic order, or give one to a crystal that really has none."], "values": {"is_altermagnet": false, "largest_spin_moment_within_a_sphere_μB": 6.37}, "structure": {"cell": {"a": 3.95, "c": 6.961}, "sites": [["Cm", "2d", "1/3", "2/3", 0.2879], ["O", "2d", "1/3", "2/3", 0.6247], ["Se", "1a", 0, 0, 0]], "relaxed_in": "r²SCAN", "starting_structure": "a guess, made by putting other elements into another crystal's structure, with its cell estimated from like compounds, by learned potentials and a fit to DFT's volumes"}, "ground_state": {"method": "r²SCAN", "program": "dft", "energy_above_hull_meV_per_atom": 0, "magnetic_order": "antiferromagnetic"}, "notes_on_the_results": {"notes": ["In the calculated order, spins are opposed in 2/3 of the Cm–Cm pairs at 3.73 Å and in 2/3 at 3.95 Å. The real crystal's pattern can be another.", "It isn't an altermagnet, since a translation takes one spin's atoms to the other's, which makes the two spins' bands the same at every k-point. None of the orders that were searched is one."]}}